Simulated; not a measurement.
{"series": "Adsorption of NO on the hydroxylated (100) faces of Si and Ge", "what_changes": "the share of Ge", "about": "These values are gathered from the members' own records, and the series may have further members that aren't given here. A pair of members is compared in the methods that have both. The methods disagree on it if two put it in opposite orders, each by more than any stated margin, and it's otherwise too close to tell if one is within that margin. Signs are counted likewise. A percentage is null where the mean size is within the margin. Agreement between methods doesn't show that they're right.", "quantities": [{"quantity": "adsorption energy, in eV", "methods_and_checks": ["Plane-wave PAW DFT, with one adsorbate in a periodic slab's cell. A learned potential proposed the poses, r²SCAN+rVV10 relaxed the best, and the other functionals took its lowest structure, which they relaxed again on metals and left as it was elsewhere, so another form may be lower in them. Each value is for the lowest structure found in which the adsorbate stays whole, counted from the clean slab and the free adsorbate, and is negative for binding. A member that reacted in every start, or in effect in its lowest structure, is missing. Reactions weren't searched for and no barrier was calculated, so a member with no remark on a lower product may be only metastable too. Members can also differ in their cell, as each one's coverage shows, and unlike surfaces in their slab's thickness and in how fully they're ended."], "members": [{"member": "Si(100)-(2×1), with one OH and one H on each dimer, and every OH on the same side of the row", "note": "0.8 per nm²; hydrogen-bonded; counted from a metastable form of the clean slab; the search also met a lower product of a reaction, at -1.84 eV in r²SCAN+rVV10; its class is unchecked against measurements", "r²SCAN+rVV10": -0.24, "rev-vdW-DF2": -0.23, "RPBE-D3": -0.18, "HSE06-D3": -0.21, "ωB97M-V": -0.21}, {"member": "Si₀.₅Ge₀.₅(100), with OH on each dimer's Si and H on its Ge, on alternate sides of the row", "note": "0.8 per nm²; no bond to the surface, reaching below the outermost atoms; the search also met a lower product of a reaction, at -1.52 eV in r²SCAN+rVV10; its class is unchecked against measurements", "r²SCAN+rVV10": -0.26, "rev-vdW-DF2": -0.27, "RPBE-D3": -0.18, "HSE06-D3": -0.11, "ωB97M-V": -0.07}, {"member": "Ge(100)-(2×1), with one OH and one H on each dimer, and every OH on the same side of the row", "note": "0.8 per nm²; no bond to the surface; the search also met a lower product of a reaction, at -0.91 eV in r²SCAN+rVV10; its class is unchecked against measurements", "r²SCAN+rVV10": -0.26, "rev-vdW-DF2": -0.23, "RPBE-D3": -0.19, "HSE06-D3": -0.19, "ωB97M-V": -0.22}], "agreement": {"margin": 0.05, "all methods": {"on_each_member's_sign": {"agree": 3, "disagree": 0}, "on_each_pair's_order": {"agree": 0, "disagree": 0, "too_close_to_tell": 3}}, "rev-vdW-DF2 against r²SCAN+rVV10": {"on_each_member's_sign": {"agree": 3, "disagree": 0}, "on_each_pair's_order": {"agree": 0, "disagree": 0, "too_close_to_tell": 3}, "mean_difference": 0.01, "mean_absolute_difference_as_percent_of_the_mean_size": 6.6, "mean_absolute_difference_in_changes_between_members_as_percent_of_their_mean_size": null}, "RPBE-D3 against r²SCAN+rVV10": {"on_each_member's_sign": {"agree": 3, "disagree": 0}, "on_each_pair's_order": {"agree": 0, "disagree": 0, "too_close_to_tell": 3}, "mean_difference": 0.07, "mean_absolute_difference_as_percent_of_the_mean_size": 27.6, "mean_absolute_difference_in_changes_between_members_as_percent_of_their_mean_size": null}, "HSE06-D3 against r²SCAN+rVV10": {"on_each_member's_sign": {"agree": 3, "disagree": 0}, "on_each_pair's_order": {"agree": 0, "disagree": 0, "too_close_to_tell": 3}, "mean_difference": 0.0833, "mean_absolute_difference_as_percent_of_the_mean_size": 32.9, "mean_absolute_difference_in_changes_between_members_as_percent_of_their_mean_size": null}, "ωB97M-V against r²SCAN+rVV10": {"on_each_member's_sign": {"agree": 3, "disagree": 0}, "on_each_pair's_order": {"agree": 0, "disagree": 0, "too_close_to_tell": 3}, "mean_difference": 0.0867, "mean_absolute_difference_as_percent_of_the_mean_size": 34.2, "mean_absolute_difference_in_changes_between_members_as_percent_of_their_mean_size": null}}}]}